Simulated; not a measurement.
{"series": "Adsorption of SiF4 on β-Ga₂O₃(010)", "what_changes": "how the surface is ended", "about": "These values are gathered from the members' own records, and the series may have further members that aren't given here. A pair of members is compared in the methods that have both. The methods disagree on it if two put it in opposite orders, each by more than any stated margin, and it's otherwise too close to tell if one is within that margin. Signs are counted likewise. A percentage is null where the mean size is within the margin. Agreement between methods doesn't show that they're right.", "quantities": [{"quantity": "adsorption energy, in eV", "methods_and_checks": ["Plane-wave PAW DFT, with one adsorbate in a periodic slab's cell. A learned potential proposed the poses, r²SCAN+rVV10 relaxed the best, and the other functionals took its lowest structure, which they relaxed again on metals and left as it was elsewhere, so another form may be lower in them. Each value is for the lowest structure found in which the adsorbate stays whole, counted from the clean slab and the free adsorbate, and is negative for binding. A member that reacted in every start, or in effect in its lowest structure, is missing. Reactions weren't searched for and no barrier was calculated, so a member with no remark on a lower product may be only metastable too. Members can also differ in their cell, as each one's coverage shows, and unlike surfaces in their slab's thickness and in how fully they're ended."], "members": [{"member": "bare β-Ga₂O₃(010)", "note": "0.7 per nm²; Si bonded to the surface's O at 1.85 Å; counted from a metastable form of the clean slab; the search also met a lower product of a reaction, at -2.64 eV in r²SCAN+rVV10; its class is unchecked against measurements", "r²SCAN+rVV10": -2.26, "rev-vdW-DF2": -1.68, "RPBE-D3": -1.26, "HSE06-D3": -2.15, "ωB97M-V": -2.25}, {"member": "fluorinated β-Ga₂O₃(010), with 2.9 terminal F and 8.7 bridging F per nm²", "note": "0.7 per nm²; F bonded to the surface's Ga at 2.15 Å; counted from a metastable form of the clean slab; its class is unchecked against measurements", "r²SCAN+rVV10": -0.8, "rev-vdW-DF2": -0.47, "RPBE-D3": -0.26, "HSE06-D3": -0.61, "ωB97M-V": -0.74}, {"member": "hydroxylated β-Ga₂O₃(010), with 5.8 terminal OH and 5.8 bridging OH per nm²", "note": "0.7 per nm²; Si bonded to the surface's O at 1.76 Å, hydrogen-bonded, with 2 O–H bonds of the slab opened; counted from a metastable form of the clean slab; its class is unchecked against measurements", "r²SCAN+rVV10": -2.17, "rev-vdW-DF2": -1.68, "RPBE-D3": -1.25, "HSE06-D3": -1.92, "ωB97M-V": -2.08}], "agreement": {"margin": 0.05, "all methods": {"on_each_member's_sign": {"agree": 3, "disagree": 0}, "on_each_pair's_order": {"agree": 2, "disagree": 0, "too_close_to_tell": 1}}, "rev-vdW-DF2 against r²SCAN+rVV10": {"on_each_member's_sign": {"agree": 3, "disagree": 0}, "on_each_pair's_order": {"agree": 2, "disagree": 0, "too_close_to_tell": 1}, "mean_difference": 0.467, "mean_absolute_difference_as_percent_of_the_mean_size": 26.8, "mean_absolute_difference_in_changes_between_members_as_percent_of_their_mean_size": 17.1}, "RPBE-D3 against r²SCAN+rVV10": {"on_each_member's_sign": {"agree": 3, "disagree": 0}, "on_each_pair's_order": {"agree": 2, "disagree": 0, "too_close_to_tell": 1}, "mean_difference": 0.82, "mean_absolute_difference_as_percent_of_the_mean_size": 47.0, "mean_absolute_difference_in_changes_between_members_as_percent_of_their_mean_size": 31.5}, "HSE06-D3 against r²SCAN+rVV10": {"on_each_member's_sign": {"agree": 3, "disagree": 0}, "on_each_pair's_order": {"agree": 3, "disagree": 0}, "mean_difference": 0.183, "mean_absolute_difference_as_percent_of_the_mean_size": 10.5, "mean_absolute_difference_in_changes_between_members_as_percent_of_their_mean_size": 9.6}, "ωB97M-V against r²SCAN+rVV10": {"on_each_member's_sign": {"agree": 3, "disagree": 0}, "on_each_pair's_order": {"agree": 3, "disagree": 0}, "mean_difference": 0.0533, "mean_absolute_difference_as_percent_of_the_mean_size": 3.1, "mean_absolute_difference_in_changes_between_members_as_percent_of_their_mean_size": 5.5}}}]}